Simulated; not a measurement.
{"reaction": "Nb(CH3)3Cl2 + OH → Nb(CH2)(CH3)2Cl2 + H2O", "what": "Abstraction in the gas: OH takes H from C.", "about": "One reaction of two uncharged molecules in the gas. The first is a precursor for atomic layer or chemical vapour deposition, a fragment of one or the product of its earlier exchanges, and the other a co-reactant, etchant, by-product or radical that it may meet. Such reactions run where doses overlap, and are only analogues of those on a surface. The reaction was listed by rule, so the same pair may react faster in another way, and its molecules may never have been made. Each is taken as a monomer, though some, such as BH3 and many of Al's, dimerise. Formulas show which atoms are joined, and no multiple bonds.", "method": {"program": "PySCF 2.15.1, in Gaussian basis sets with density fitting. Elements beyond Kr have scalar-relativistic core potentials, and lighter ones no relativity.", "search": "The learned potential OrbMol-v2 searched each molecule's shapes, conformers and spins. It sought the path from random guesses with the bonds half made, and by drawing the free molecules together, and followed each saddle down on both sides. Isomers of one complex are taken to interconvert freely.", "structures": "The lowest few forms of each molecule and the lowest path's saddles were relaxed in ωB97X-D3(BJ), in def2-TZVP with def2-SVP on C and H. So were that path's intermediates, and the reactants' complex and the deepest one where the potential binds them by over 34 kJ/mol, in one whole spin. That functional also gave the harmonic vibrations (by finite differences), the dipoles, the Mayer bond orders and the Hirshfeld charges, whose free atoms are spherical, spin-restricted Hartree–Fock ones.", "energies": "Single points on those structures in def2-TZVPD, with no counterpoise correction. ωB97M-V is the main method, and each molecule has the spin that is lowest in it. Open shells are unrestricted, and so is a singlet saddle, pair's complex or molecule with a partly filled d shell, where ωB97X-D3(BJ) finds that lower. Those states were tested for stability only in that functional, from which the others start. The d⁰ molecules of Cr, Ru and Os were tested too, unless a doubt says otherwise, but are taken as open shells only where all four functionals prefer that by 8 kJ/mol or more, since exact exchange favours it. Other singlet molecules are restricted and untested. r²SCAN has no exact exchange, and usually puts barriers too low. Spin–orbit coupling is left out, but for the levels of free O, OH and halogen atoms, which are from separate first-order PBE0 runs in our DFT code.", "CCSD(T)": "On restricted Hartree–Fock orbitals with a frozen core, in def2-TZVPP, plus MP2's change on going to def2-QZVPP. It isn't extrapolated to a complete basis. Transition metals' outer s and p shells, and the d shells of Ga to Br and In to I, are correlated in these valence bases with no counterpoise correction, which overbinds their saddles and complexes (by up to 26 kJ/mol, or 39%, in a few tests in MP2).", "thermal_terms": "Ideal gases at 1 bar, of rigid rotors with unscaled harmonic vibrations, each in one conformer. The entropy of modes under about 100 cm⁻¹ is damped by Grimme's formula. All the methods share these terms.", "rates": "Transition-state theory from the free reactants over each saddle, with Eckart's tunnelling. That is in series with their meeting, as hard spheres 5 Å across, and with the products' parting, by detailed balance with such a meeting (or for a single product, with its falling apart at kT/h). They're forward rates, in the limit of high pressure, with any complex in a steady state. An error of 10 kJ/mol changes one eightfold at 300 °C. The shared entropies' error can be tenfold too, and isn't in the spread."}, "known_errors": ["Against measurements on small molecules, ωB97M-V missed three of our five marks. Its reaction enthalpies are off by 7 kJ/mol on average (8%) in 27 cases with no transition metal, which passed, and by 20 (24%) in 14 with one, which missed. Its 16 rates of abstraction are off threefold on average, which passed. Its 12 other rates are off twentyfold, and their changes between like cases by 106%, which missed. The worst are its only two of transition metals: Ti(NMe2)4 with NH3 is ten million times too slow, for no known reason, and Fe(CO)4 with H2, which changes spin, 20,000 times too fast. Its 20 activation energies are off by 7 kJ/mol (42%), which missed. In that order CCSD(T), which lacks that Ti case, is off by 6%, 16%, elevenfold, eightfold and 21%. Four more cases have no calculated rate. Nearly all the rates are of silanes and germanes, and none is of Mo, W, Ru, Rh or Ir, nor of an exchange between centres, a silylation, an addition to an oxo or a transfer of O.", "In 47 random cases with a rate, most of them small, a separate search from other random starts gave one over ten times higher in 1 (2%), by 300,000 times, and over ten times lower in 2.", "DFT refines only the potential's lowest saddle for a stage, unless that fails. "], "molecules": {"Nb(CH3)3Cl2": {"spin": "singlet", "reacting_bonds": ["C–H 1.10 Å, order 0.92"], "charges_e": ["Nb +0.79", "C -0.28"], "dipole_D": 0.05, "symmetry_number": 6}, "OH": {"spin": "doublet", "dipole_D": 1.75, "symmetry_number": 1}, "Nb(CH2)(CH3)2Cl2": {"spin": "doublet", "charges_e": ["Nb +0.76"], "dipole_D": 0.62, "symmetry_number": 2}, "H2O": {"spin": "singlet", "reacting_bonds": ["O–H 0.96 Å, order 1.00"], "dipole_D": 2.05, "symmetry_number": 2}}, "reaction_enthalpy_at_298_K_kJ_mol": {"ωB97M-V": -84.4, "PW6B95-D3(BJ)": -86.8, "PBE0-D3(BJ)": -87.1, "r²SCAN-D4": -92.6, "CCSD(T)": -88.3, "range": "8.2 kJ/mol, 9% of their mean size", "signs": "agree"}, "of_which_zero_point_kJ_mol": -0.6, "reaction_entropy_at_298_K_J_mol_K": 18.7, "ωB97M-V_reaction_free_energy_at_1_bar_kJ_mol": {"100 °C": -91.6, "200 °C": -93.9, "300 °C": -96.2, "400 °C": -98.6}, "paths": [{"whole_spin": "doublet", "tries": 224, "path": "The lowest found. A lower one may exist.", "stages": [{"saddle_between": "the reactants' complex and the products' complex, by descents on the potential, whose saddle is like this one", "imaginary_mode_cm-1": "831i", "enthalpy_over_the_free_reactants_at_298_K_kJ_mol": {"ωB97M-V": -4.8, "PW6B95-D3(BJ)": -15.1, "PBE0-D3(BJ)": -18.5, "r²SCAN-D4": -30.5, "CCSD(T)": -1.8, "range": "28.7 kJ/mol, 203% of their mean size", "signs": "too near zero to tell"}, "of_which_zero_point_kJ_mol": -4.0, "entropy_at_298_K_J_mol_K": -124.7, "parting": ["C–H 1.20 Å, order 0.68"], "forming": ["O–H 1.37 Å, order 0.32"], "charge_on_the_first_reactants_atoms_e": 0.07, "spin_on_them": 0.35, "structure_Å": "Nb 0.00 0.00 0.00; C 2.09 0.35 0.06; H 2.26 1.44 0.13; H 2.55 -0.01 -0.88; H 2.57 -0.15 0.92; C -1.39 1.48 0.65; H -1.16 2.51 0.37; H -2.35 1.14 0.00; H -1.73 1.41 1.70; C -0.70 -1.77 -0.93; H -1.70 -1.57 -1.35; H 0.00 -2.03 -1.75; H -0.76 -2.60 -0.21; Cl -0.02 1.09 -2.07; Cl 0.00 -0.94 2.11; O -3.24 0.71 -0.93; H -2.76 1.07 -1.70"}], "lowest_complexes_found": [{"what": "the products' complex", "enthalpy_over_the_free_reactants_at_298_K_kJ_mol": {"ωB97M-V": -100.1, "PW6B95-D3(BJ)": -97.6, "PBE0-D3(BJ)": -93.1, "r²SCAN-D4": -102.3, "range": "9.2 kJ/mol, 9% of their mean size", "signs": "agree"}, "entropy_at_298_K_J_mol_K": -128.0, "parting": ["C–H 3.56 Å, order 0.00"], "forming": ["O–H 0.97 Å, order 0.96"], "other_bonds_between_the_two": ["Nb–O 2.41 Å, order 0.30"], "charge_on_the_first_reactants_atoms_e": 0.01, "spin_on_them": 1.0}, {"what": "the reactants' complex", "enthalpy_over_the_free_reactants_at_298_K_kJ_mol": {"ωB97M-V": -54.2, "PW6B95-D3(BJ)": -63.5, "PBE0-D3(BJ)": -58.2, "r²SCAN-D4": -72.2, "range": "18.0 kJ/mol, 29% of their mean size", "signs": "agree"}, "entropy_at_298_K_J_mol_K": -143.3, "parting": ["C–H 1.10 Å, order 0.92"], "forming": ["O–H 2.51 Å, order 0.00"], "other_bonds_between_the_two": ["Nb–O 2.12 Å, order 0.56", "Cl–O 2.27 Å, order 0.42"], "charge_on_the_first_reactants_atoms_e": 0.04, "spin_on_them": 0.47}]}], "rates": {"°C": [100, 200, 300, 400], "log10_rate_constant_cm3_per_molecule_and_s": {"ωB97M-V": [-12.3, -12.2, -12.2, -12.1], "PW6B95-D3(BJ)": [-10.8, -11.1, -11.2, -11.3], "PBE0-D3(BJ)": [-10.4, -10.7, -10.9, -11.1], "r²SCAN-D4": [-9.4, -9.6, -9.9, -10.2], "CCSD(T)": [-12.6, -12.5, -12.4, -12.3], "range": [3.2, 2.9, 2.5, 2.1]}, "ωB97M-V_log10_chance_per_collision": [-3.0, -3.0, -3.0, -3.0], "ωB97M-V_limited_at_300_°C_by": "a saddle", "ωB97M-V_tunnelling_factor_at_the_highest_saddle": [1.0, 1.0, 1.0, 1.0]}, "doubts": ["Some of these results are doubtful; see the notes after them."], "notes_on_the_results": {"doubts": ["In ωB97X-D3(BJ) Nb(CH2)(CH3)2Cl2 has a doublet form at least 174 kJ/mol lower, in which a new C–C bond has formed, so it may not last."]}, "run_times": ["search over shapes, conformers and spins, with the learned potential OrbMol-v2, 4 runs (2 to 15 atoms): 9 to 43 s each on 4 vCPUs (AMD EPYC, Intel Xeon).", "ωB97X-D3(BJ) relaxations and vibrations, and single points in four functionals, in PySCF, 2 runs (14 to 15 atoms): 662 to 2,094 s each on 8 vCPUs (AMD EPYC, Intel Xeon).", "ωB97X-D3(BJ) relaxations and vibrations, and single points in four functionals, in PySCF, 2 runs (2 to 3 atoms): 7 to 18 s each on 4 vCPUs (AMD EPYC).", "search for a reaction's path, with the learned potential OrbMol-v2, 2 runs (17 atoms): 379 to 469 s each on 16 vCPUs (AMD EPYC).", "ωB97X-D3(BJ) saddle search and vibrations, and single points in four functionals, in PySCF (17 atoms): 1,601 s on 8 vCPUs (AMD EPYC).", "ωB97X-D3(BJ) relaxation of a complex, its vibrations, and single points in four functionals, in PySCF, 2 runs (17 atoms): 1,754 to 1,868 s each on 8 vCPUs (AMD EPYC).", "CCSD(T) in a triple-zeta basis, and MP2 in that and a quadruple-zeta one, in PySCF, 2 runs (14 to 17 atoms): 8,591 to 17,385 s each on 32 vCPUs (AMD EPYC).", "CCSD(T) in a triple-zeta basis, and MP2 in that and a quadruple-zeta one, in PySCF (15 atoms): 2,659 s on 16 vCPUs (Intel Xeon).", "CCSD(T) in a triple-zeta basis, and MP2 in that and a quadruple-zeta one, in PySCF, 2 runs (2 to 3 atoms): 5 s each on 4 vCPUs (AMD EPYC)."]}